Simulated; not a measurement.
{"material": "Ama2 Sr₂GeSe₄(100) on F-43m HoNiSb(110)", "family": "junctions of semiconductors and insulators", "design": {"substrate": "HoNiSb", "film": "Sr2GeSe4", "fit": 1}, "method": "One abrupt interface between two stoichiometric slabs in vacuum, at 0 K, with the film strained to the substrate. Indices are on the axes of each space group's standard setting. Each crystal was relaxed beforehand in r²SCAN+rVV10 in VASP. The learned potential PET-MAD ranked its faces and endings, and with D3 chose the arrangement, and but for magnetic metals and some other magnets set the film's thinning and inner displacements and each slab's far face, which DFT holds as they are. r²SCAN+rVV10 in our DFT code (PAW, 480 eV, dipole correction) relaxed up to 6 Å on each side of the interface, and the same atoms of each slab alone, for up to three pairs of endings. The values are those of the pair with the highest work of separation less the cost of its two cuts, which is the potential's less what the bare slabs gain in DFT. Band edges are those of the unstrained bulk crystals in HSE06, plus any spin–orbit shift from r²SCAN in VASP, lined up by the atoms' potentials in each slab's middle, and followed to the interface along any field there.", "check_against_measurements": {"summary": "The valence offsets were compared with published measurements on 103 pairs, whatever face was measured, and the conduction offsets on 40, many of them derived from measured gaps. They were 0.91 and 0.93 eV off (root mean square). Half of the valence offsets were within 0.38 eV, but 19 missed by over 1 eV, and the worst by 3.9 eV. Sorted afterwards, those with a face that is said to be made neutral by a partly filled plane, or with a warning of a field, did no better than predicting no change, and those with a gap of over 6 eV were about 1.2 eV off. The work and the dipole are unchecked. About a fifth of the library was added after this comparison: most of its magnets, ordered alloys and semimetals, every crystal of over 24 atoms, and those with Pr, Nd or a noble gas.", "properties": {"valence offset": {"bar": "missed, with a mean error in a change of 0.92 eV, against a bar of 0.35 and 1.76 for predicting no change", "least_change_taken_as_resolved": "0.95 eV"}, "conduction offset": {"bar": "missed, with a mean error in a change of 0.70 eV, against a bar of 0.35 and 1.42 for predicting no change", "least_change_taken_as_resolved": "0.95 eV"}}}, "known_limit": "Where our DFT code holds a lanthanide's 4f shell in the core, it uses pslibrary's PAW files with an added f projector. That projector was set by agreement with VASP, so a repeat in VASP isn't wholly independent.", "warnings": ["The 4f electrons of Ho are held in the core, as for a trivalent atom, by pslibrary's PAW files with an added f projector that was set by agreement with VASP.", "Nothing tests how far the two crystals would react in time, or whether this interface could be grown. Other faces, endings or oxygen contents can give very different values."], "caution": "Some of these results are doubtful; see the notes after them.", "substrate": {"formula": "HoNiSb", "space_group": "F-43m", "lattice_lengths_A": [6.273, 6.273, 6.273], "face": "(110)", "cells_in_the_ending": 1, "outer_planes_before_relaxing": "HoNiSb, HoNiSb at 2.2 Å", "on_the_relaxed_bare_face": "each element's outermost atom lies at a depth of 0.0 Å for Sb, 0.1 Å for Ho and 0.3 Å for Ni", "hse06_gap_eV": 0.41, "r2scan_rvv10_gap_without_spin_orbit_coupling_eV": 0.39, "spin_orbit_coupling_included": true, "bare_ionisation_energy_eV": 3.88, "bare_electron_affinity_eV": 3.46}, "film": {"formula": "Sr2GeSe4", "space_group": "Ama2", "lattice_lengths_A": [10.294, 10.559, 7.439], "face": "(100)", "cells_in_the_ending": 2, "outer_planes_before_relaxing": "Sr, Se₂ at 0.6 Å, Sr₂Ge₂Se₄ at 2.6 Å", "on_the_relaxed_bare_face": "each element's outermost atom lies at a depth of 0.0 Å for Sr, 0.2 Å for Se and 2.0 Å for Ge", "note": "The lattice lengths are the unstrained crystal's, and the bare levels the strained film's.", "hse06_gap_eV": 2.63, "r2scan_rvv10_gap_without_spin_orbit_coupling_eV": 2.13, "spin_orbit_coupling_included": true, "bare_ionisation_energy_eV": 5.29, "bare_electron_affinity_eV": 2.66}, "fit": "2 cells of Sr₂GeSe₄(100) on 3 of HoNiSb(110), with [001] along [1-1-2], in 83.5 Å² and 146 atoms; the film is strained by +3.3% and +2.9% in the plane and −2.5% along its normal", "values": {"valence_offset_eV": -1.9, "conduction_offset_eV": 0.32, "work_of_separation_J_per_m2": 1.4, "shortest_distance_across_A": 2.42, "interface_dipole_eV": -0.48, "alignment": "straddling (type I), with the lower conduction edge in HoNiSb and the higher valence edge in HoNiSb"}, "standard_errors": {}, "definitions": {"valence_offset_eV": "The film's valence edge less the substrate's.", "conduction_offset_eV": "The film's conduction edge less the substrate's.", "work_of_separation_J_per_m2": "The energy to part the interface into two relaxed slabs, with the film still strained.", "shortest_distance_across_A": "The shortest distance between an atom of the substrate and one of the film.", "interface_dipole_eV": "How far joining raises the film's levels against the substrate's, from where a common vacuum level puts them."}, "search": ["the learned potential PET-MAD, with D3's dispersion, relaxed 32 placings, and has a work of separation of 1.45 J/m² for this one", "HoNiSb ends, before relaxing and in one cell of its face, in HoNiSb, HoNiSb at 2.2 Å", "Sr₂GeSe₄(100) is made neutral by a partly filled outer plane, and ends, before relaxing and in 2 cells of its face, in Sr, Se₂ at 0.6 Å, Sr₂Ge₂Se₄ at 2.6 Å", "the potential has no spin, and was given Y in place of Ho"], "other_endings": [], "bonding": "shortest distance across 2.42 Å (Se–Ni, the film's atom first); contacts within 1.17 times their covalent radii and 0.7 Å of both atoms' shortest: Se–Ni 3.6 per nm² at 2.42–2.52 Å, Se–Ho 7.2 per nm² at 2.76–3.18 Å, Sr–Ni 1.2 per nm² at 3.07 Å, Sr–Sb 3.6 per nm² at 3.21–3.54 Å", "structure": {"cell_A": [[4.436, 6.273, 0.0], [-8.871, 6.273, 0.0], [0.0, 0.0, 56.0]], "symbols": "Ho Ni Sb Ho Ni Sb Ho Ni Sb Ho Ni Sb Ho Ni Sb Ho Ni Sb Ho Ni Sb Ho Ni Sb Ho Ni Sb Ho Ni Sb Ho Ni Sb Ho Ni Sb Ho Ni Sb Ho Ni Sb Ho Ni Sb Ho Ni Sb Ho Ni Sb Ho Ni Sb Ho Ni Sb Ho Ni Sb Ho Ni Sb Ho Ni Sb Ho Ni Sb Ho Ni Sb Ho Ni Sb Ho Ni Sb Ho Ni Sb Ho Ni Sb Ho Ni Sb Ho Ni Sb Sr Se Se Sr Ge Se Se Sr Ge Se Se Se Se Sr Sr Se Se Sr Ge Se Se Sr Ge Se Se Se Se Sr Sr Se Se Sr Ge Se Se Sr Ge Se Se Se Se Sr Sr Se Se Sr Ge Se Se Sr Ge Se Se Se Se Sr", "substrate_atoms": 90, "positions_from_the_learned_potential_A": [[-2.22, 9.46, 7.47], [-4.44, 7.77, 7.67], [-2.22, 6.34, 7.42], [-4.44, 6.27, 9.74], [-2.22, 10.95, 9.73], [-4.44, 9.42, 9.71], [-2.22, 9.41, 11.97], [-4.44, 7.84, 11.97], [-2.22, 6.27, 11.97], [-4.44, 6.27, 14.19], [-6.65, 4.7, 14.19], [-4.44, 9.41, 14.19], [-2.22, 9.41, 16.41], [-4.44, 7.84, 16.41], [-2.22, 6.27, 16.41], [-4.44, 6.27, 18.63], [-2.22, 10.98, 18.63], [-4.44, 9.41, 18.63], [-2.22, 9.41, 20.84], [-4.44, 7.84, 20.84], [-2.22, 6.27, 20.84], [-4.45, 6.28, 23.09], [-6.66, 4.71, 23.06], [-4.43, 9.41, 23.06], [-2.21, 9.44, 25.29], [-4.43, 7.87, 25.28], [-2.22, 6.31, 25.29], [-4.45, 6.46, 27.65], [-6.64, 4.7, 27.5], [-4.43, 9.54, 27.49], [2.21, 3.19, 7.47], [-0.0, 1.5, 7.67], [-6.65, 6.34, 7.42], [-4.44, 12.54, 9.74], [2.22, 4.68, 9.73], [-0.0, 3.15, 9.71], [-6.65, 9.41, 11.97], [0.0, 1.57, 11.97], [-6.65, 6.27, 11.97], [0.0, 0.0, 14.19], [2.22, 4.7, 14.19], [0.0, 3.14, 14.19], [2.22, 3.14, 16.41], [0.0, 1.57, 16.41], [-6.65, 6.27, 16.41], [0.0, 0.0, 18.63], [2.22, 4.7, 18.63], [0.0, 3.14, 18.63], [2.22, 3.14, 20.84], [0.0, 1.57, 20.84], [-6.65, 6.27, 20.84], [4.43, 6.27, 23.1], [2.22, 4.7, 23.07], [0.01, 3.12, 23.07], [2.24, 3.17, 25.31], [-0.0, 1.51, 25.38], [-6.68, 6.31, 25.37], [0.01, 0.11, 28.0], [2.23, 4.75, 27.57], [-0.01, 3.19, 27.38], [-2.22, 3.19, 7.47], [-0.0, 7.77, 7.67], [2.22, 6.34, 7.42], [0.0, 6.27, 9.74], [-2.22, 4.68, 9.73], [-4.44, 3.15, 9.71], [-2.22, 3.14, 11.97], [0.0, 7.84, 11.97], [2.22, 6.27, 11.97], [0.0, 6.27, 14.19], [-2.22, 4.7, 14.19], [0.0, 9.41, 14.19], [-2.22, 3.14, 16.41], [0.0, 7.84, 16.41], [2.22, 6.27, 16.41], [0.0, 6.27, 18.63], [-2.22, 4.7, 18.63], [-4.44, 3.14, 18.63], [-2.22, 3.14, 20.84], [0.0, 7.84, 20.84], [2.22, 6.27, 20.84], [0.02, 6.27, 23.1], [-2.22, 4.72, 23.05], [-0.0, 9.41, 23.05], [-2.23, 3.15, 25.26], [0.01, 7.84, 25.3], [2.25, 6.3, 25.41], [-0.03, 6.42, 27.66], [-2.22, 4.75, 27.4], [-4.4, 3.24, 27.48], [-5.52, 10.73, 48.58], [-1.6, 1.24, 48.31], [-3.69, 8.25, 48.45], [-5.45, 6.6, 46.42], [-0.7, 2.69, 46.65], [-3.72, 11.45, 46.44], [1.69, 2.97, 46.59], [0.59, 6.89, 46.16], [-2.73, 9.28, 46.57], [-1.58, 4.85, 46.94], [-4.86, 3.45, 46.75], [-1.37, 1.78, 44.58], [-3.33, 8.03, 44.64], [-5.4, 10.53, 44.09], [-3.02, 4.4, 44.18], [-6.19, 5.18, 43.5], [0.46, 5.18, 43.5], [-0.07, 2.69, 41.58], [-5.37, 6.29, 41.58], [3.66, 6.01, 41.58], [-5.75, 8.64, 41.58], [-2.28, 8.96, 41.58], [1.29, 6.29, 41.58], [-2.99, 6.01, 41.58], [0.91, 8.64, 41.58], [-6.19, 5.18, 39.67], [0.46, 5.18, 39.67], [-5.33, 10.56, 39.07], [-3.12, 4.29, 39.07], [-1.24, 1.68, 38.48], [-3.46, 7.96, 38.48], [-5.64, 6.63, 36.56], [-0.48, 2.83, 36.56], [-3.74, 11.25, 36.56], [1.87, 3.26, 36.56], [1.02, 6.63, 36.56], [-2.69, 9.1, 36.56], [-1.53, 4.97, 36.56], [-0.35, 9.53, 36.56], [-1.25, 1.68, 34.65], [-3.46, 7.96, 34.65], [-4.58, 10.91, 33.68], [-3.33, 4.38, 34.11], [-6.2, 5.73, 33.52], [1.13, 5.26, 33.46], [1.37, 2.19, 33.1], [-4.71, 6.45, 31.59], [-0.5, 0.7, 31.07], [-5.02, 8.86, 31.39], [-2.2, 9.2, 30.14], [1.62, 6.56, 31.56], [-2.27, 6.26, 29.37], [0.46, 8.67, 31.77], [-6.45, 5.97, 29.58], [1.25, 5.0, 29.77], [-1.66, 3.45, 30.11]], "relaxed_positions_A": [[-2.22, 9.46, 7.47], [-4.44, 7.77, 7.67], [-2.22, 6.34, 7.42], [-4.44, 6.27, 9.74], [-2.22, 10.95, 9.73], [-4.44, 9.42, 9.71], [-2.22, 9.41, 11.97], [-4.44, 7.84, 11.97], [-2.22, 6.27, 11.97], [-4.44, 6.27, 14.19], [-6.65, 4.7, 14.19], [-4.44, 9.41, 14.19], [-2.22, 9.41, 16.41], [-4.44, 7.84, 16.41], [-2.22, 6.27, 16.41], [-4.44, 6.27, 18.63], [-2.22, 10.98, 18.63], [-4.44, 9.41, 18.63], [-2.22, 9.41, 20.84], [-4.44, 7.84, 20.84], [-2.22, 6.27, 20.84], [-4.45, 6.27, 23.07], [-6.66, 4.72, 23.05], [-4.44, 9.41, 23.04], [-2.2, 9.41, 25.26], [-4.44, 7.86, 25.26], [-2.22, 6.29, 25.24], [-4.44, 6.39, 27.55], [-6.66, 4.68, 27.42], [-4.43, 9.58, 27.42], [2.21, 3.19, 7.47], [-0.0, 1.5, 7.67], [-6.65, 6.34, 7.42], [-4.44, 12.54, 9.74], [2.22, 4.68, 9.73], [-0.0, 3.15, 9.71], [-6.65, 9.41, 11.97], [0.0, 1.57, 11.97], [-6.65, 6.27, 11.97], [0.0, 0.0, 14.19], [2.22, 4.7, 14.19], [0.0, 3.14, 14.19], [2.22, 3.14, 16.41], [0.0, 1.57, 16.41], [-6.65, 6.27, 16.41], [0.0, 0.0, 18.63], [2.22, 4.7, 18.63], [0.0, 3.14, 18.63], [2.22, 3.14, 20.84], [0.0, 1.57, 20.84], [-6.65, 6.27, 20.84], [4.42, 6.26, 23.08], [2.22, 4.7, 23.06], [0.01, 3.12, 23.05], [2.23, 3.15, 25.28], [0.01, 1.51, 25.32], [-6.7, 6.29, 25.32], [-0.01, 0.11, 27.93], [2.24, 4.71, 27.5], [-0.01, 3.18, 27.34], [-2.22, 3.19, 7.47], [-0.0, 7.77, 7.67], [2.22, 6.34, 7.42], [0.0, 6.27, 9.74], [-2.22, 4.68, 9.73], [-4.44, 3.15, 9.71], [-2.22, 3.14, 11.97], [0.0, 7.84, 11.97], [2.22, 6.27, 11.97], [0.0, 6.27, 14.19], [-2.22, 4.7, 14.19], [0.0, 9.41, 14.19], [-2.22, 3.14, 16.41], [0.0, 7.84, 16.41], [2.22, 6.27, 16.41], [0.0, 6.27, 18.63], [-2.22, 4.7, 18.63], [-4.44, 3.14, 18.63], [-2.22, 3.14, 20.84], [0.0, 7.84, 20.84], [2.22, 6.27, 20.84], [0.02, 6.27, 23.08], [-2.21, 4.72, 23.03], [-0.0, 9.41, 23.03], [-2.23, 3.13, 25.23], [0.01, 7.83, 25.26], [2.25, 6.28, 25.36], [-0.06, 6.37, 27.57], [-2.22, 4.72, 27.33], [-4.4, 3.24, 27.43], [-5.54, 10.77, 48.51], [-1.62, 1.28, 48.24], [-3.71, 8.28, 48.38], [-5.47, 6.64, 46.35], [-0.72, 2.73, 46.59], [-3.74, 11.49, 46.38], [1.68, 3.01, 46.52], [0.58, 6.92, 46.09], [-2.74, 9.32, 46.5], [-1.59, 4.89, 46.87], [-4.88, 3.49, 46.68], [-1.39, 1.82, 44.51], [-3.35, 8.07, 44.57], [-5.42, 10.57, 44.02], [-3.04, 4.44, 44.11], [-6.21, 5.22, 43.43], [0.45, 5.22, 43.43], [-0.08, 2.73, 41.51], [-5.38, 6.32, 41.52], [3.64, 6.05, 41.51], [-5.76, 8.68, 41.51], [-2.3, 9.0, 41.51], [1.27, 6.32, 41.52], [-3.01, 6.05, 41.51], [0.89, 8.68, 41.51], [-6.2, 5.22, 39.6], [0.45, 5.22, 39.6], [-5.35, 10.6, 39.0], [-3.13, 4.32, 39.0], [-1.26, 1.72, 38.41], [-3.48, 8.0, 38.41], [-5.65, 6.67, 36.5], [-0.49, 2.87, 36.49], [-3.76, 11.29, 36.49], [1.85, 3.3, 36.49], [1.0, 6.67, 36.5], [-2.71, 9.14, 36.49], [-1.54, 5.01, 36.49], [-0.37, 9.57, 36.49], [-1.26, 1.72, 34.58], [-3.48, 7.99, 34.58], [-4.62, 10.95, 33.61], [-3.31, 4.43, 34.04], [-6.2, 5.74, 33.45], [1.08, 5.28, 33.42], [1.37, 2.2, 33.01], [-4.74, 6.46, 31.46], [-0.51, 0.72, 31.0], [-5.02, 8.89, 31.33], [-2.18, 9.25, 30.13], [1.6, 6.58, 31.49], [-2.28, 6.34, 29.27], [0.46, 8.71, 31.74], [-6.46, 6.06, 29.46], [1.25, 5.03, 29.68], [-1.63, 3.52, 30.09]], "largest_force_eV_per_A": 0.028}, "notes_on_the_results": {"warnings": ["Sr₂GeSe₄'s bare levels, and so the dipole, are those of its partly filled plane, and may be far from a real surface's. So may the line-up, where the crystals hardly bond.", "The joined cell has next to no gap in r²SCAN, so the offsets depend on how the states there are filled.", "The joined cell has rearranged, moving an atom of Se in Sr₂GeSe₄ by 2.3 Å, and another search could end elsewhere.", "The crystals have begun to react or mix, and the values include that. These atoms have lost at least half of their shortest bonds to their own crystal, and are bonded to the other: 1 Se of Sr₂GeSe₄ (from Ge to Ni)."]}, "run_times": ["structure search with the learned potential PET-MAD and D3 (146 atoms): 313 s on 16 vCPUs (AMD EPYC).", "r²SCAN+rVV10 potentials and edges of a bulk crystal in our DFT code, 2 runs (3 to 14 atoms): 6 to 10 s each on 16 vCPUs (AMD EPYC).", "HSE06 band edges of a bulk crystal in our DFT code (3 atoms): 23 s on 16 vCPUs (AMD EPYC).", "HSE06 band edges of a bulk crystal in our DFT code (14 atoms): 34 s on 16 vCPUs (AMD EPYC).", "r²SCAN+rVV10 relaxation of a slab in our DFT code, 3 runs (56 to 146 atoms): 58 to 684 s each on 16 vCPUs (Intel Xeon).", "r²SCAN+rVV10 single point of a slab in our DFT code, 3 runs (56 to 146 atoms): 37 to 592 s each on 16 vCPUs (AMD EPYC, Intel Xeon)."]}